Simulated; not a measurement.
{"film": "amorphous SnO₂", "defect": "an oxygen vacancy", "series": "Oxygen vacancies in amorphous SnO₂, from site to site", "method": "Plane-wave PAW DFT in our DFT code, at the one k-point (¼, ¼, ¼) and at the film's own fixed lattice. r²SCAN found the structures, with the middle of a smooth cutoff at 330 eV in the searches and then at 540 eV. HSE06, DD-PBE0 and HISS are single points at those structures, at 510 eV. DD-PBE0 has 1/ε∞ = 0.259 of exact exchange, by the film's calculated ε∞, and HISS is a double range-separated hybrid. An even number of electrons was relaxed without spin, and then tested for a lower magnetic state in r²SCAN, but in the hybrids only at saddles with a narrow gap. \"HSE06, relaxed\" is no single point, but has each structure converged again in HSE06. At each charge DFT relaxed starting structures about the site, and for a full shell that stayed there a learned potential proposed more. The lowest form at the site was taken, which needn't be the lowest in the cell. Where hops were searched, it then settled, step by step, into any lower minimum that it reaches with its electrons kept, either over less than 0.2 eV or, if that minimum is no hop away, by a way no higher than its lowest hop. Values are for the settled form unless they say otherwise. A vacancy lies at that O site of the perfect film which is left over when all O are matched to those by the least movement, so it can move while trapped electrons stay on some of the same metals. An ionised one often settles at another site, and its main level then includes that move. Annealing, which wasn't done, would let an ionised one find lower sites and the glass close up further about it, and so raise its levels. Where no other start held two electrons, some moved metals or an O by 1 to 3 Å to make room for them, and how fast such a form arises is unknown. A hop moves an O or H by over 1.5 Å to another site, or changes what an H is bonded to. It keeps any trapped electrons at every minimum and saddle on its way, and in r²SCAN has a barrier back of at least 0.15 eV. Its barrier is r²SCAN's highest saddle over the start, with no zero-point energy or correction for images. Where it has several, those within 0.1 eV of that one were tested too, and some lower ones, as where its prefactor is large. Its rate adds the waiting time over any of them that lengthens the wait by a quarter or more in some method. An untested one may still be the slowest. A rate is along that one way, and counts no time in any minimum but the start. A hop's end may fall further. A single hop may be undone, so these aren't the activation energies of diffusion. Climbing-image nudged elastic bands (NEBs) ran towards the likeliest neighbouring minima. A saddle was sought at each hump, and any that converged was relaxed down both sides, until saddles, or NEBs with no hump, joined the two ends, or a few rounds had run. The lowest hops found are given, with each sort of end in turn. Rates are from harmonic transition-state theory with quantum modes and no thermal expansion, times Skodje and Truhlar's tunnelling factor for a parabolic barrier. A prefactor is one saddle's rate divided by exp(−barrier/kT), so it includes the zero-point energy, which the barrier leaves out. Every method's rate has r²SCAN's prefactor, in which any other mode within 15 cm⁻¹ of zero counts as 15. The modes are the whole cell's, at the lower cutoff. Structures and charges are r²SCAN's. A metal counts as bonded to O and to H within 2.6 and 2.35 Å for Sn. A bond to O is broken or made if it passes that by 0.15 Å on both sides. Coordinates are in Å from the O, the vacant site, the H or the middle of two H.", "film's_making": "The film is modelled by 6 cubic and periodic cells of 156 atoms, with no surface and no hydrogen of their own. They're fully oxidised (Sn at +4), so no cation dopes them, and they have no carriers. A learned potential cooled each from a melt, at 30 K/ps from 1,900 to 700 K, at no pressure. r²SCAN relaxed the cells to zero pressure, though a cube keeps a shear stress, mostly of 1 to 2 GPa, and aged them: it put a vacancy (neutral, and +2) or a proton at each O, or a hydride beside each metal atom, relaxed, undid that and relaxed again, and kept forms that were over 0.04 eV lower with no O–O or metal–metal bond. A wider search can still find lower ones. A sputtered or ALD film isn't made so, and its structure may differ.", "known_errors": "A random sample of defects was repeated, across some tens of amorphous oxides of In or Sn with various other cations. At the same structures, 55 r²SCAN barriers differed in VASP by 0.04 eV (root mean square; 5% of their mean). Against the RPA at the same structures, 227 barriers differed by 14% of their mean in r²SCAN, 8% in HSE06, 7% in DD-PBE0 and 18% in HISS (root mean squares). On average r²SCAN's were 7% lower, and HISS's 7% higher. The following tests are of the same methods in amorphous In–Ga–Zn oxides, and not in this film. At 34 sites r²SCAN's search was repeated with twice the effort and another seed. Of their 50 lowest barriers, 37 stayed within 0.05 eV. The rest moved by a median of 24%, and three several-fold, mostly as the defect began in another form. At the full cutoff and with opposite finite differences, 12 hops' r²SCAN prefactors moved by 0.08 of a decade (root mean square; 20%), but the harmonic approximation itself wasn't tested. Converged again in cells eight times as large, in r²SCAN at the lower cutoff, 61 barriers moved by 0.10 eV (root mean square; 12% of their mean), and most where the defect rearranges the film widely. Nine more had saddles whose filled level lay over r²SCAN's conduction edge or within 0.3 eV of it, and at least four of those ionised. Even with their electrons kept at the defect, the nine fell by 25% on average (17% in HSE06 at those structures), and two by over 75%. ", "lab_check": "Nothing that this method gives for defects in this film has been checked against measurements. Against six measured amorphous oxides with Sn or Mg, HSE06's gaps were on average 31% too narrow, and HISS's and DD-PBE0's 12 and 15% off (root mean squares). What follows is of the same method in oxides of In, Ga and Zn alone. We found no measured barrier or rate that is known to be this defect's, so these values are unchecked. Models of films' anneals and transistors' drift that were built on like calculations have missed their tests against measurements.", "cell": {"atoms": "Sn52 O104", "side_Å": 12.63, "film's_density_g/cm³": 6.41}, "site": "cell 2, site 63 (Sn3), an O that was chosen at random, apart from its cell's others", "charges": [{"charge": "+2", "start": {"vacant_O_site_in_the_perfect_film,_which_isn't_the_chosen_one": {"its_metals_(and_how_many_O_each_has)": "Sn at 1.93 Å (5 O), Sn at 1.96 Å (5 O)", "Bader_charge_e": -1.25, "electron's_potential_energy_over_the_mean_at_O_eV": 1.17}}, "search": "13 relaxations at neighbouring places, 26 NEBs and 7 saddles", "hops": [{"hop": "the vacancy moves", "saddles_on_the_way": 1, "film's_change": {"furthest_move": "O by 1.77 Å", "move_over_0.5_Å": "5 O", "bonds_broken": "4 Sn–O", "bonds_made": "2 Sn–O"}, "saddle": {"its_unstable_mode_moves_most": "O", "moving_O's_metals": "Sn at 1.92 Å (5 O), Sn at 1.95 Å (5 O)", "atoms_within_3.5_Å_of_the_moving_O_xyz": "O 0.00 0.00 0.00; Sn -0.93 0.28 1.66; Sn 1.64 -0.62 -0.85; O -1.25 2.07 0.56; O 1.93 1.36 -1.09; Sn 0.34 2.70 -0.56; O 0.83 -2.17 -1.61; O 2.64 -0.90 0.81; O -0.35 -1.40 2.66; O -2.87 0.07 1.17; O -0.40 2.39 -2.52", "imaginary_wavenumber_cm⁻¹": 109}, "end": {"metals_about_the_emptied_site": "Sn3"}, "end_over_the_start_eV": {"r²SCAN": 1.78, "HSE06": 1.67, "DD-PBE0": 1.66, "HISS": 1.55, "HSE06, relaxed": 1.63}, "barrier_eV": {"r²SCAN": 1.93, "HSE06": 1.83, "DD-PBE0": 1.82, "HISS": 1.74, "HSE06, relaxed": 1.81}, "barrier's_range_across_methods": {"eV": 0.19, "percent_of_their_mean": 10}, "zero-point_change_eV": 0.01, "rates": {"100 °C": {"prefactor_THz": 4.5, "log10_of_the_rate_per_second": {"r²SCAN": -13.5, "HSE06": -12.0, "DD-PBE0": -12.0, "HISS": -10.9, "HSE06, relaxed": -11.8}, "range_in_decades": 2.6}, "250 °C": {"prefactor_THz": 5.2, "log10_of_the_rate_per_second": {"r²SCAN": -5.9, "HSE06": -4.9, "DD-PBE0": -4.8, "HISS": -4.1, "HSE06, relaxed": -4.7}, "range_in_decades": 1.8}, "400 °C": {"prefactor_THz": 5.6, "log10_of_the_rate_per_second": {"r²SCAN": -1.7, "HSE06": -0.9, "DD-PBE0": -0.9, "HISS": -0.3, "HSE06, relaxed": -0.8}, "range_in_decades": 1.4}}}, {"hop": "the vacancy moves", "saddles_on_the_way": 4, "film's_change": {"furthest_move": "O by 3.36 Å", "move_over_0.5_Å": "5 O", "bonds_broken": "6 Sn–O", "bonds_made": "5 Sn–O"}, "saddle": {"its_unstable_mode_moves_most": "Sn", "moving_O's_metals": "Sn at 2.11 Å (6 O), Sn at 2.32 Å (6 O), Sn at 2.42 Å (6 O)", "atoms_within_3.5_Å_of_the_moving_O_xyz": "O 0.00 0.00 0.00; Sn 0.30 -1.80 1.06; Sn 1.35 1.53 1.11; Sn -1.65 0.49 -1.70; O -0.26 1.32 2.19; O 1.85 0.35 -2.08; O 1.50 -2.38 -0.53; O -0.94 -2.92 -0.16; O -0.61 2.13 -2.29; O 1.75 2.65 -0.51; O -0.61 -0.39 -3.15; O -0.94 -1.74 2.59; O 3.25 0.42 0.07; Sn 2.82 -1.24 -1.46", "imaginary_wavenumber_cm⁻¹": 137}, "end": {"metals_about_the_emptied_site": "Sn3"}, "end_over_the_start_eV": {"r²SCAN": 1.02, "HSE06": 0.9, "DD-PBE0": 0.89, "HISS": 0.73, "HSE06, relaxed": 0.9}, "barrier_eV": {"r²SCAN": 2.45, "HSE06": 2.64, "DD-PBE0": 2.67, "HISS": 2.97, "HSE06, relaxed": 2.6}, "barrier's_range_across_methods": {"eV": 0.52, "percent_of_their_mean": 19}, "zero-point_change_eV": -0.08, "rates": {"100 °C": {"prefactor_THz": 700.0, "log10_of_the_rate_per_second": {"r²SCAN": -18.3, "HSE06": -20.8, "DD-PBE0": -21.2, "HISS": -25.3, "HSE06, relaxed": -20.3}, "range_in_decades": 7.0}, "250 °C": {"prefactor_THz": 550.0, "log10_of_the_rate_per_second": {"r²SCAN": -8.9, "HSE06": -10.7, "DD-PBE0": -11.0, "HISS": -13.9, "HSE06, relaxed": -10.3}, "range_in_decades": 5.0}, "400 °C": {"prefactor_THz": 490.0, "log10_of_the_rate_per_second": {"r²SCAN": -3.7, "HSE06": -5.1, "DD-PBE0": -5.3, "HISS": -7.6, "HSE06, relaxed": -4.8}, "range_in_decades": 3.9}}}]}, {"charge": "0", "start": {"vacant_O_site_in_the_perfect_film": {"its_metals_(and_how_many_O_each_has)": "Sn at 1.99 Å (6 O), Sn at 2.11 Å (5 O), Sn at 2.16 Å (6 O)", "Bader_charge_e": -1.28, "electron's_potential_energy_over_the_mean_at_O_eV": 0.04}, "trapped_electrons": {"of_the_highest_filled_level": "Sn with 3 O has 33% (and gains 1.10 e)"}}, "search": "14 relaxations at neighbouring places, 10 NEBs and 16 saddles", "ionising": "It can give electrons to the conduction band. In r²SCAN the lowest such way found has its top 0.45 eV over the start. That is only an upper bound, and has no rate, since the band lies well over its true edge at this k-point.", "hops": "None with a converged saddle and its electrons trapped all the way was found within about 3.5 eV, which doesn't show that there is none.", "notes": ["The search went on past any minimum in which its electrons stayed on the same two metals, or in the same lone pair of a Sn, Sb or Ge, and counted that as its own site."]}], "note_on_the_runs": "A run of rough relaxations has up to four, with the time of all and the steps of the longest.", "run_times": ["rough r²SCAN relaxations of a search, in our DFT code, 8 runs (155 atoms): 188 to 2,198 s each on 4 vCPUs (AMD EPYC, Intel Xeon).", "rough r²SCAN bands, with their saddles and descents, in our DFT code, 36 runs (155 atoms): 300 to 2,788 s each on 4 vCPUs (AMD EPYC, Intel Xeon).", "r²SCAN saddle search and single point, in our DFT code, 3 runs (155 atoms): 234 to 416 s each on 8 vCPUs (AMD EPYC).", "single points in HSE06, DD-PBE0, HISS, with the search for lower states, in our DFT code, 4 runs (155 atoms): 34 to 40 s each on one H100.", "HSE06 saddle search and single point, in our DFT code, 2 runs (155 atoms): 26 to 35 s each on one H100.", "r²SCAN relaxation and single point, in our DFT code, 2 runs (155 atoms): 319 to 431 s each on 8 vCPUs (Intel Xeon).", "HSE06 relaxation and single point, in our DFT code, 2 runs (155 atoms): 20 to 22 s each on one H100.", "the whole cell's rough r²SCAN force constants, by finite differences, in our DFT code, 4 runs (155 atoms): 138 to 149 s each on one H100.", "single points in r²SCAN, HSE06, DD-PBE0, HISS, with the search for lower states, in our DFT code, 2 runs (155 atoms): 38 s each on one H100."]}